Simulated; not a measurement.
{"formula": "Ca2Ir3O9", "space_group": "Im-3", "property": "magnetic ground state among collinear orders", "method": {"name": "r²SCAN", "program": "The DFT code, and the DFT code for spin–orbit coupling, in r²SCAN's locally collinear form", "known_error": "On oxides and halides that come out as metals without a U in our tests, it told rightly whether a magnet has a net moment or is an antiferromagnet in 25 of 44, and gave moments to 32 of 38 that have no magnetic order. Its competing phases and elements may have used any of our builds. Put on one zero, their energies agreed within 0.13 meV per atom in nine of ten, but about one magnetic run in fifty ended in another state."}, "notes": ["The moments are spins alone, and a site's is that within a sphere whose radius is about 0.4 of its atom's shortest bond. That holds only a third to three quarters of a 4d or 5d ion's spin.", "A label such as O1 counts that element's sites, in the structure's order.", "The values with spin–orbit coupling rest on a further run, with no atom moved and the spins started along c. All the others leave it out.", "Without a U, r²SCAN can turn an insulating oxide or halide with moments into a metal.", "The magnetic orders were compared without spin–orbit coupling, which is strong on Ir, and can change which is lowest.", "r²SCAN can give a metal moments that are too large, or that the real one lacks, and can choose the wrong order."], "caution": "Some of these results are doubtful; see the notes after them.", "structure": {"cell": {"a": 9.231}, "sites": [["Ca", "8c", 0.25, 0.25, 0.25], ["Ir", "12e", 0.1603, 0, 0.5], ["O", "12d", 0.3645, 0, 0], ["O", "24g", 0, 0.3238, 0.2866]], "relaxed_in": "r²SCAN", "starting_structure": "a guess, made by putting other elements into another crystal's structure, and relaxing or resizing it with learned potentials"}, "values": {"magnetic_order": "antiferromagnetic", "kind_of_order_is_decided_in_this_method": true, "net_moment_μB_per_formula_unit": 0.0, "site_moments_μB": {"Ir": [0.59, -0.59, 0.48, -0.48, 0.28, -0.28], "O1": [0.25, -0.25], "O2": [0.04, -0.04]}, "with_spin_orbit": {"sizes_of_spin_moments_μB": {"Ir": {"from": 0.24, "to": 0.28}, "O": {"from": 0.0, "to": 0.16}}}, "without_it_on_the_same_k_points": {"sizes_of_spin_moments_μB": {"Ir": {"from": 0.26, "to": 0.6}, "O": {"from": 0.02, "to": 0.27}}}, "list_of_orders": [{"order": "the ground state's order (spins opposed in none of the Ir–Ir pairs at 2.94 Å, all at 3.47 Å and all at 6.73 Å)", "energy_meV_per_magnetic_atom": -39}, {"order": "spins opposed in none of the Ir–Ir pairs at 2.94 Å, 3/4 at 3.47 Å and none at 6.73 Å (0.4 μB on only 5/6 of the Ir)", "energy_meV_per_magnetic_atom": -26}, {"order": "spins opposed in none of the Ir–Ir pairs at 2.94 Å, 2/3 at 3.47 Å and none at 6.73 Å", "energy_meV_per_magnetic_atom": -25}, {"order": "spins opposed in all of the Ir–Ir pairs at 2.94 Å, half at 3.47 Å and all at 6.73 Å (0.3 μB on Ir)", "energy_meV_per_magnetic_atom": -19.9}, {"order": "parallel spins (0.1 μB on Ir)", "energy_meV_per_magnetic_atom": 0}]}, "ground_state": {"method": "r²SCAN", "program": "The DFT code, and the DFT code for spin–orbit coupling, in r²SCAN's locally collinear form", "energy_above_hull_meV_per_atom": 65}, "notes_on_the_results": {"notes": ["By their coarse meshes of k-points, the list's energies can be several meV off.", "Spins are parallel out to 2.96 Å, and opposed in all of the Ir–Ir pairs at 3.47 Å. That leaves out the Ir atoms with smaller moments. The spins form alternating (100) layers, 1.5 to 1.7 Å apart.", "This is the lowest state found from ten collinear starts. The list's distances and energies, per magnetic atom, are from rougher runs with fewer k-points, on the structure relaxed from parallel spins. With the two compared states relaxed and with the full k-points, this state lies 51 meV per magnetic atom below parallel spins. The list leaves out further states, from −17.7 up. The atoms that count as magnetic here are 2/3 of the Ir.", "In its magnetic order, a distortion shifts atoms by up to 0.01 Å, which is averaged out in the structure that is given.", "Spin–orbit coupling takes the ground state's density of states at the Fermi level from 0.23 to 0.50 per eV per atom. So large a change may come from a sharp peak, and is then unreliable.", "The run with the coupling was started afresh, and also from larger moments. The starts ended within 0.1 meV per atom of each other, and the first is given.", "With spin–orbit coupling, Ir's spin density can point many ways within each atom, and r²SCAN has no unique form for that. The run with it takes the locally collinear form, which follows the spin's direction at each point. The gap and Ir's spin can depend strongly on that choice, and on the code. The projected form, which is the DFT code's default and takes only the spin along one axis, tends to give narrower gaps, and the multicollinear form wider ones. None is known to be the most accurate.", "The integral of the spin density's size, whatever its direction, is 1.83 μB per formula unit with the coupling and 3.26 without it."]}}